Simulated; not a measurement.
{"material": "Fm-3m Al(111) on R-3 NiTiO₃(0001)", "family": "metals on semiconductors and insulators", "design": {"substrate": "NiTiO3", "film": "Al", "fit": 1}, "method": "One abrupt interface between two stoichiometric slabs in vacuum, at 0 K, with the film strained to the substrate. Indices are on the axes of each space group's standard setting. Each crystal was relaxed beforehand in r²SCAN+rVV10 in VASP. The learned potential PET-MAD ranked its faces and endings, and with D3 chose the arrangement, and but for magnetic metals and some other magnets set the film's thinning and inner displacements and each slab's far face, which DFT holds as they are. r²SCAN+rVV10 in our DFT code (PAW, 480 eV, dipole correction) relaxed up to 6 Å on each side of the interface, and the same atoms of each slab alone, for up to three pairs of endings. The values are those of the pair with the highest work of separation less the cost of its two cuts, which is the potential's less what the bare slabs gain in DFT. Band edges are those of the unstrained bulk crystals in HSE06, plus any spin–orbit shift from r²SCAN in VASP, lined up by the atoms' potentials in each slab's middle, and followed to the interface along any field there.", "check_against_measurements": {"summary": "The barriers were compared with published measurements on 249 pairs, whatever face was measured and with a pair's two barriers related by its measured gap, and were 0.45 eV off for electrons and 0.53 for holes (root mean square), with the largest misses on wide gaps. Their differences between two substrates under one metal beat predicting none, though for electrons only narrowly without the gaps of over 5 eV, but those between two metals on one substrate didn't: they were 0.44 eV off against 0.38, though 70% of those measured at 0.2 eV or more had the right sign. The works were compared with those of 62 pairs, mostly from liquid drops on ceramics or glass and then raised by 28% (the median by which the solid metals' calculated surface energies exceed their liquids' measured surface tensions), and were 0.76 J/m² too high on average, most of all on nitrides, SiC and diamond, and their differences were worse than predicting none (1.04 against 0.54 J/m²). The dipole is unchecked. Where two metals' barriers were calculated to differ by 0.65 eV or more, the measured difference was typically a third of that, so a ranking of metals is the calculation's, and may not hold in real contacts. The 25 electron barriers that were calculated at 0.6 eV or less, with 1.5 eV or more for holes, were 0.5 eV too low on average. About a fifth of the library was added after this comparison: most of its magnets, ordered alloys and semimetals, every crystal of over 24 atoms, and those with Pr, Nd or a noble gas. Eleven electron barriers with those metals, seven of them Cr's, were then 0.77 eV off, or 0.43 without Cr on BN, which was 2.2 eV too low. Three more were stopped unfinished.", "properties": {"electron barrier": {"bar": "missed, with an error in a change of substrate of 0.63 eV, against a bar of 0.40 and 1.31 for predicting no change", "least_change_taken_as_resolved": "0.65 eV"}, "hole barrier": {"bar": "missed, with an error in a change of substrate of 0.80 eV, against a bar of 0.40 and 1.71 for predicting no change", "least_change_taken_as_resolved": "0.8 eV"}}, "failed": {"a barrier's change between two metals on one substrate": "an error of 0.44 eV, against a bar of 0.40 and 0.38 for predicting no change", "work of separation": "an error in a change of 1.04 J/m², against a bar of 0.45 and 0.54 for predicting no change"}}, "known_limit": "Against measurements of liquid metals on crystals with a gap, this method's works of separation did worse than predicting no change. They are those of ideal, clean faces, and can be many times the measured ones, above all on diamond, SiC and nitrides. Our DFT code often warns that a k-mesh, which is shifted off Γ, lacks the crystal's symmetry. For 107 bulk crystals with that warning, the HSE06 gaps were within 0.1 eV of VASP's. Its effect on the slabs is untested.", "warnings": ["HSE06 can miss a magnet's gap by over 1 eV. It makes those of iron(III)'s and chromium(III)'s oxides too wide, and those of manganese(II)'s compounds too narrow.", "Nothing tests how far the two crystals would react in time, or whether this interface could be grown. Other faces, endings or oxygen contents can give very different values."], "caution": "Some of these results are doubtful; see the notes after them.", "substrate": {"formula": "NiTiO3", "space_group": "R-3", "lattice_lengths_A": [5.018, 5.018, 13.658], "face": "(0001)", "cells_in_the_ending": 1, "outer_planes_before_relaxing": "Ni, O₃ at 0.9 Å, Ti at 1.7 Å, Ti at 2.4 Å", "on_the_relaxed_bare_face": "each element's outermost atom lies at a depth of 0.0 Å for Ni, 0.5 Å for O and 1.3 Å for Ti", "hse06_gap_eV": 4.17, "r2scan_rvv10_gap_without_spin_orbit_coupling_eV": 2.34, "spin_orbit_coupling_included": false, "bare_ionisation_energy_eV": 6.54, "bare_electron_affinity_eV": 2.37}, "film": {"formula": "Al", "space_group": "Fm-3m", "lattice_lengths_A": [3.978, 3.978, 3.978], "face": "(111)", "cells_in_the_ending": 1, "outer_planes_before_relaxing": "Al, Al at 2.3 Å", "note": "The lattice lengths are the unstrained crystal's, and the bare levels the strained film's.", "bare_work_function_eV": 4.19}, "fit": "3 cells of Al(111) on 1 of NiTiO₃(0001), with [1-21] along [2-1-10], in 21.8 Å² and 58 atoms; the film is strained by +3.0% and +3.0% in the plane and −2.2% along its normal", "values": {"electron_barrier_eV": 0.96, "hole_barrier_eV": 3.21, "work_of_separation_J_per_m2": 3.69, "shortest_distance_across_A": 1.8, "interface_dipole_eV": 0.86}, "standard_errors": {"electron_barrier_eV": 0.06, "hole_barrier_eV": 0.06, "interface_dipole_eV": 0.06}, "definitions": {"electron_barrier_eV": "The substrate's conduction edge less the Fermi level.", "hole_barrier_eV": "The Fermi level less the substrate's valence edge.", "work_of_separation_J_per_m2": "The energy to part the interface into two relaxed slabs, with the film still strained.", "shortest_distance_across_A": "The shortest distance between an atom of the substrate and one of the film.", "interface_dipole_eV": "How far joining raises the film's levels against the substrate's, from where a common vacuum level puts them.", "standard_errors": "Rough allowances for tied endings, a field in a slab, charge in r²SCAN's bands or a semimetal's gap on the k-mesh. They aren't statistical, and leave out the method's own error."}, "search": ["the learned potential PET-MAD, with D3's dispersion, relaxed 32 placings, and has a work of separation of 0.84 J/m² for this one", "NiTiO₃ ends, before relaxing and in one cell of its face, in Ni, O₃ at 0.9 Å, Ti at 1.7 Å, Ti at 2.4 Å", "the potential has no spin, and was given Mg in place of Ni"], "other_endings": [], "bonding": "shortest distance across 1.80 Å (Al–O, the film's atom first); contacts within 1.17 times their covalent radii and 0.7 Å of both atoms' shortest: Al–O 13.8 per nm² at 1.80–1.81 Å, Al–Ni 27.5 per nm² at 2.32–2.38 Å", "magnetism": ["bulk NiTiO₃ is antiferromagnetic, with 1.6 µB on Ni, which came lowest from 8 collinear starts in VASP's r²SCAN before it was relaxed, by 3 meV for each magnetic atom; longer and non-collinear orders weren't tried, and the real crystal's may differ", "in our DFT code's spheres, which differ from VASP's, its magnetic atoms nearest the interface have 0.0 µB on Ni, against 1.5 µB on Ni at the bare face; inside the slab they have 1.6 µB on Ni", "NiTiO₃'s cells are counted as magnetic ones, and its slab's moments needn't cancel", "with spins started as in the bulk, the joined cell has −2.0 µB, and its parts 0.0"], "moments_of_the_structures_atoms_bohr_magnetons": [1.53, 0.07, 0.07, 0.07, 0.01, -0.04, -0.07, -0.07, -0.07, -1.63, -1.62, -0.07, -0.07, -0.07, -0.04, 0.04, 0.07, 0.07, 0.07, 1.62, 1.61, 0.07, 0.07, 0.07, 0.05, -0.04, -0.07, -0.07, -0.07, -1.61, -1.62, -0.07, -0.07, -0.07, -0.04, -0.01, -0.0, -0.0, -0.0, 0.0, 0.0, -0.0, 0.0, 0.0, 0.0, -0.0, 0.0, 0.0, 0.0, 0.0, 0.0, -0.0, 0.0, 0.0, 0.0, 0.0, 0.0, -0.0], "structure": {"cell_A": [[5.018, 0.0, 0.0], [2.509, 4.346, 0.0], [0.0, 0.0, 44.8]], "symbols": "Ni O O O Ti Ti O O O Ni Ni O O O Ti Ti O O O Ni Ni O O O Ti Ti O O O Ni Ni O O O Ti Ti O O O Ni Al Al Al Al Al Al Al Al Al Al Al Al Al Al Al Al Al Al", "substrate_atoms": 40, "positions_from_the_learned_potential_A": [[2.51, 1.45, 7.15], [6.64, 3.08, 7.51], [4.36, 1.4, 7.51], [4.05, 4.21, 7.5], [5.02, 2.9, 8.34], [7.53, 4.35, 8.84], [5.86, 4.21, 9.71], [5.74, 1.51, 9.71], [3.46, 2.97, 9.71], [2.51, 1.45, 10.67], [5.02, 2.9, 11.2], [1.69, 0.14, 12.14], [1.79, 2.81, 12.14], [4.05, 1.39, 12.14], [2.51, 4.35, 12.94], [2.51, 1.45, 13.55], [0.82, 1.31, 14.35], [3.23, 2.98, 14.35], [3.48, 0.06, 14.35], [5.02, 2.9, 15.29], [5.02, 0.0, 15.75], [4.2, 1.59, 16.69], [4.3, 4.26, 16.69], [6.56, 2.84, 16.69], [2.51, 1.45, 17.49], [5.02, 2.9, 18.11], [3.33, 2.76, 18.9], [3.23, 0.09, 18.9], [0.97, 1.51, 18.9], [2.51, 4.34, 19.78], [2.51, 1.45, 20.34], [6.7, 3.07, 21.34], [4.3, 1.37, 21.32], [4.11, 4.27, 21.33], [5.03, 2.83, 22.17], [2.59, 4.31, 22.65], [6.06, 4.14, 23.84], [5.77, 1.49, 23.42], [3.55, 3.0, 23.48], [2.55, 1.47, 24.06], [2.73, 4.0, 37.65], [1.9, 2.55, 35.37], [3.57, 2.56, 33.13], [2.73, 4.01, 30.89], [1.89, 2.57, 28.62], [3.65, 2.56, 26.48], [2.73, 1.1, 37.65], [4.41, 4.0, 35.37], [6.08, 4.01, 33.13], [2.73, 1.11, 30.89], [4.44, 4.01, 28.66], [6.16, 3.84, 25.75], [5.24, 2.55, 37.65], [4.41, 1.1, 35.37], [1.06, 1.11, 33.13], [5.24, 2.56, 30.89], [4.39, 1.08, 28.66], [1.02, 1.04, 26.47]], "relaxed_positions_A": [[2.51, 1.45, 7.15], [6.64, 3.08, 7.51], [4.36, 1.4, 7.51], [4.05, 4.21, 7.5], [5.02, 2.9, 8.34], [7.53, 4.35, 8.84], [5.86, 4.21, 9.71], [5.74, 1.51, 9.71], [3.46, 2.97, 9.71], [2.51, 1.45, 10.67], [5.02, 2.9, 11.2], [1.69, 0.14, 12.14], [1.79, 2.81, 12.14], [4.05, 1.39, 12.14], [2.51, 4.35, 12.94], [2.51, 1.45, 13.55], [0.82, 1.31, 14.35], [3.23, 2.98, 14.35], [3.48, 0.06, 14.35], [5.02, 2.9, 15.29], [5.02, 0.0, 15.75], [4.2, 1.59, 16.69], [4.3, 4.26, 16.69], [6.56, 2.84, 16.69], [2.51, 1.45, 17.49], [5.02, 2.9, 18.11], [3.33, 2.76, 18.9], [3.23, 0.09, 18.9], [0.97, 1.51, 18.9], [2.51, 4.35, 19.83], [2.51, 1.45, 20.3], [6.68, 3.03, 21.25], [4.31, 1.39, 21.25], [4.07, 4.27, 21.25], [5.02, 2.9, 22.17], [2.52, 4.35, 22.52], [5.92, 4.15, 23.48], [5.64, 1.49, 23.49], [3.48, 3.05, 23.49], [2.51, 1.42, 26.7], [2.45, 4.41, 37.35], [1.62, 2.96, 35.07], [3.29, 2.97, 32.83], [2.45, 4.41, 30.59], [1.59, 3.01, 28.21], [3.43, 3.05, 25.3], [2.45, 1.51, 37.35], [4.12, 4.41, 35.07], [5.8, 4.41, 32.83], [2.45, 1.52, 30.59], [4.09, 4.37, 28.33], [5.92, 4.18, 25.28], [4.96, 2.96, 37.35], [4.12, 1.51, 35.07], [0.78, 1.52, 32.83], [4.96, 2.97, 30.59], [4.19, 1.52, 28.33], [0.65, 1.45, 25.3]], "largest_force_eV_per_A": 0.073}, "notes_on_the_results": {"warnings": ["The slab of NiTiO₃ carries a field, by which its levels are put 0.37 eV lower at the interface than in its middle. The values are less sure for that.", "Of NiTiO₃'s 8 moments, 1 collapsed in the joined cell. No other order was tried, and the values belong to those states.", "The joined cell has rearranged, moving an atom of Ni in NiTiO₃ by 2.3 Å, and another search could end elsewhere.", "The crystals have begun to react or mix, and the values include that. These atoms have lost at least half of their shortest bonds to their own crystal, and are bonded to the other: 1 Ni of NiTiO₃ (from O to Al)."]}, "run_times": ["structure search with the learned potential PET-MAD and D3 (58 atoms): 108 s on 16 vCPUs (Intel Xeon).", "r²SCAN+rVV10 potentials and edges of a bulk crystal in our DFT code (20 atoms): 50 s on 16 vCPUs (Intel Xeon).", "HSE06 band edges of a bulk crystal in our DFT code (20 atoms): 26 s on 60 vCPUs (Intel Xeon).", "r²SCAN+rVV10 relaxation of a slab in our DFT code, 5 runs (18 to 58 atoms): 17 to 887 s each on 16 vCPUs (AMD EPYC).", "r²SCAN+rVV10 single point of a slab in our DFT code, 3 runs (18 to 58 atoms): 13 to 415 s each on 16 vCPUs (AMD EPYC, Intel Xeon)."]}